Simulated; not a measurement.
{"material": "amorphous Si₈₆Al₁₄ oxide", "family": "silicate, aluminate and oxynitride glasses", "design": {"Al": 14, "Mg": 0, "Sr": 0, "La": 0, "Y": 0, "Sc": 0, "Ta": 0, "Ti": 0, "nitrogen": 0}, "nominal_atomic_percent": {"Si": 29.35, "Al": 4.78, "O": 65.87}, "method": "One small cell of this glass, which a learned potential quenched from the melt. r²SCAN in the DFT code relaxed the atoms without spin, in a cell whose volume the potential had set, and HSE06 was run on the result. A gap lies between a cell's highest filled and lowest empty levels at Γ, so tail and defect states count. The formation energy is from the elements' crystals and O₂ and N₂ molecules, with no correction. The quench is many orders of magnitude faster than any real melt's, and the glass has no hydrogen or pores, so a deposited film may be denser or lighter. This composition may crystallise or unmix when it is really melted.", "check_against_measurements": "None of these values has been checked against measurements.", "atoms_in_the_cell": {"Al": 4, "O": 54, "Si": 24}, "shows_crystalline_order": false, "formation_energy_ev_per_atom": -2.922, "r2scan_gap_ev": 4.883, "hse06_gap_ev": 5.987, "relaxation": {"converged": true, "steps": 8, "energy_change_ev": -0.101, "largest_force_left_ev_per_angstrom": 0.011}, "structure_from_the_learned_potential": {"cubic_cell_side_angstrom": 10.701, "positions_angstrom": {"Al": [[5.057, 0.404, 0.498], [2.442, 4.775, 0.553], [3.947, 8.824, 3.497], [6.587, 2.441, 9.459]], "O": [[1.905, 2.133, 8.616], [10.344, 4.485, 2.914], [8.07, 2.503, 5.174], [10.648, 8.237, 1.936], [6.7, 0.296, 4.775], [1.008, 0.02, 1.918], [9.181, 6.878, 6.632], [1.607, 8.8, 0.15], [9.26, 0.187, 5.354], [5.882, 10.243, 7.104], [2.968, 1.333, 3.269], [7.794, 3.818, 2.133], [8.473, 0.905, 2.992], [8.737, 6.416, 2.315], [2.244, 3.569, 2.082], [3.815, 1.589, 0.804], [3.16, 4.098, 9.805], [1.002, 7.377, 8.726], [10.241, 4.452, 6.275], [4.89, 7.568, 2.876], [4.436, 9.727, 4.855], [10.499, 0.707, 9.394], [6.116, 3.289, 0.173], [4.284, 9.591, 0.308], [8.283, 2.138, 9.52], [6.053, 8.804, 9.195], [5.82, 5.351, 1.933], [1.848, 10.04, 8.574], [1.111, 10.554, 4.553], [3.478, 8.028, 9.101], [0.973, 5.313, 10.493], [1.645, 4.246, 4.725], [3.592, 3.574, 7.12], [8.103, 10.396, 8.654], [5.244, 7.132, 0.23], [9.673, 7.851, 4.291], [9.81, 5.445, 8.662], [5.78, 3.821, 5.537], [0.562, 0.859, 6.876], [8.041, 4.973, 4.393], [5.921, 2.78, 7.934], [8.184, 9.038, 2.389], [4.618, 1.477, 5.947], [3.284, 5.951, 1.45], [0.942, 6.606, 5.751], [5.856, 0.714, 9.583], [0.54, 2.142, 3.474], [8.752, 0.081, 0.496], [1.56, 4.856, 7.763], [6.35, 0.183, 1.622], [7.804, 4.579, 6.946], [0.071, 9.005, 6.365], [5.02, 3.044, 2.57], [2.429, 8.788, 2.748]], "Si": [[8.124, 1.002, 4.568], [1.052, 0.751, 8.402], [4.748, 8.383, 10.074], [6.207, 3.825, 1.67], [0.053, 10.516, 5.777], [9.285, 7.892, 2.714], [4.764, 6.521, 1.664], [0.982, 3.668, 3.315], [5.364, 0.065, 5.649], [1.414, 0.787, 3.288], [7.899, 10.57, 1.864], [8.923, 0.69, 9.705], [9.181, 5.351, 7.168], [6.491, 10.219, 8.581], [5.0, 2.895, 6.647], [1.281, 9.113, 1.685], [1.964, 8.594, 9.309], [10.317, 7.609, 5.732], [0.635, 5.83, 9.033], [3.594, 2.366, 2.175], [7.4, 3.947, 5.481], [2.636, 3.559, 8.405], [8.732, 4.905, 2.913], [1.018, 5.013, 6.029]]}}, "structure_relaxed_by_dft": {"cubic_cell_side_angstrom": 10.701, "positions_angstrom": {"Al": [[5.06, 0.413, 0.493], [2.471, 4.778, 0.519], [3.967, 8.805, 3.493], [6.587, 2.445, 9.472]], "O": [[1.891, 2.137, 8.586], [10.341, 4.502, 2.933], [8.076, 2.497, 5.164], [10.648, 8.231, 1.944], [6.678, 0.306, 4.738], [0.988, 0.024, 1.941], [9.162, 6.852, 6.609], [1.611, 8.818, 0.166], [9.232, 0.164, 5.349], [5.888, 10.268, 7.097], [2.943, 1.357, 3.292], [7.796, 3.788, 2.158], [8.472, 0.907, 2.981], [8.722, 6.41, 2.31], [2.223, 3.566, 2.071], [3.797, 1.585, 0.826], [3.185, 4.068, 9.782], [1.016, 7.397, 8.729], [10.242, 4.439, 6.259], [4.915, 7.567, 2.865], [4.425, 9.723, 4.852], [10.501, 0.714, 9.428], [6.084, 3.265, 0.197], [4.297, 9.589, 0.33], [8.29, 2.166, 9.546], [6.052, 8.816, 9.19], [5.885, 5.369, 1.933], [1.863, 10.057, 8.587], [1.087, 10.561, 4.565], [3.482, 8.027, 9.134], [1.008, 5.33, 10.464], [1.644, 4.255, 4.718], [3.597, 3.564, 7.093], [8.11, 10.426, 8.637], [5.262, 7.126, 0.218], [9.675, 7.845, 4.276], [9.836, 5.445, 8.642], [5.798, 3.811, 5.534], [0.514, 0.84, 6.896], [8.059, 4.974, 4.414], [5.924, 2.765, 7.928], [8.174, 9.038, 2.392], [4.617, 1.478, 5.928], [3.328, 5.914, 1.443], [0.923, 6.596, 5.74], [5.884, 0.717, 9.597], [0.513, 2.15, 3.487], [8.729, 0.066, 0.489], [1.574, 4.855, 7.738], [6.337, 0.19, 1.641], [7.815, 4.552, 6.964], [0.046, 8.992, 6.364], [4.995, 3.076, 2.585], [2.439, 8.802, 2.763]], "Si": [[8.113, 0.999, 4.55], [1.037, 0.752, 8.413], [4.767, 8.391, 10.082], [6.209, 3.826, 1.68], [0.023, 10.501, 5.781], [9.271, 7.893, 2.704], [4.805, 6.521, 1.648], [0.971, 3.672, 3.31], [5.367, 0.063, 5.643], [1.394, 0.796, 3.3], [7.89, 10.57, 1.859], [8.909, 0.705, 9.712], [9.188, 5.333, 7.157], [6.502, 10.228, 8.578], [5.014, 2.883, 6.638], [1.273, 9.121, 1.704], [1.984, 8.609, 9.328], [10.293, 7.594, 5.724], [0.648, 5.854, 9.022], [3.592, 2.365, 2.19], [7.414, 3.937, 5.491], [2.64, 3.554, 8.384], [8.714, 4.905, 2.919], [1.016, 5.01, 6.018]]}}, "run_times": ["a learned potential's quench at 7 K/ps in LAMMPS, 4 melts to a run, 4 runs (399 to 401 atoms): 5,359 to 5,476 s each on 4 vCPUs (AMD EPYC).", "a learned potential's quench of 6 small cells in LAMMPS (79 atoms): 321 s on 4 vCPUs (AMD EPYC).", "r²SCAN relaxation, 6 runs (79 to 82 atoms): 33 to 102 s each on 16 vCPUs (Intel Xeon).", "r²SCAN single point, 6 runs (79 to 82 atoms): 6 to 10 s each on 16 vCPUs (AMD EPYC).", "HSE06 single point, 6 runs (79 to 82 atoms): 14 to 22 s each on 16 vCPUs (AMD EPYC, Intel Xeon)."]}